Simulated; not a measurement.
{"property": "how strain changes a point defect's energies", "host": "polar Hf0.5Zr0.5O2 with its cations ordered", "formula": "HfZrO4", "defect": "Cr on a site of Hf", "symbol": "Cr_Hf", "method": "Plane-wave PAW DFT, in a supercell of 144 sites with one k-point away from Γ, Gaussian smearing of 0.01 eV and no symmetry, at 0 K and without vibrations, dispersion or spin–orbit coupling. Each charge starts from its own lowest site, structure and spin, which a search of many sites, rebonded shapes and random moves had found in r²SCAN and HSE06, without strain. HSE06 relaxed the atoms to 0.005 eV/Å without strain, and to 0.01 at each strain of the series. DD-r²SCAN and r²SCAN each moved the atoms again, without strain. Each method has its own lattice and elastic constants, and its cutoff's middle is 510 eV in HSE06, 570 eV in DD-r²SCAN and 570 eV in r²SCAN. DD-r²SCAN is a dielectric-dependent global hybrid on r²SCAN, whose 20.5% of exact exchange is the inverse of r²SCAN's optical permittivity. Each relaxed cell was searched for lower electronic states, with an open shell's net spin held. A strained one starts from the unstrained structure and magnetic order, so another form may come lower under strain. Dipoles come from the stress less the perfect supercell's, averaged over the defect's own symmetry. Charged formation energies have Kumagai and Oba's correction, with r²SCAN's static permittivity and its slope in the strain. Their dipoles take the band edge's own slope, in place of the program's estimated offset.", "known_error": "Against measurements, and as a share of their mean size, HSE06 missed the volumes of 12 dopants in Si, Ge, GaAs and diamond by 20% on average, the pressure shifts of 16 levels in Si, Ge, GaAs and InP by 19%, and the traceless dipoles of 6 defects in Si and diamond by 26%, with every clear sign right. Most of those levels' shifts are largely the band's own. No other host was checked, and so no oxide or nitride.", "definitions": "Strain and stress are positive in tension. The conventional cell's a lies along x and its b in the plane of x and y, and tensors are listed as xx, yy, zz, yz, xz and xy. The elastic dipole is minus the formation energy's slope in the strain, with the atoms' chemical potentials fixed. The relaxation volume is that energy's slope in the pressure, where 1 Å³ is 6.24 meV/GPa. It's the crystal's change of volume at a fixed number of sites. An atom's listed neighbours are only its nearest, and may leave out bonds that are over about a tenth longer. A charged defect's values depend on where its electrons go, and have the Fermi level tied to the valence band's top unless they name the conduction band. Where a strain splits either edge, dipoles and slopes take its mean, while the series takes the highest valence state and the lowest conduction one. Under biaxial strain the crystal is a film on the named plane with a free face, and under uniaxial stress a bar along the named direction with free sides, both by linear elasticity. The values hold only for the printed form and its copies under the host's symmetry. Any form on an unlike site or along an unlike bond wasn't strained, though it can lie close in energy and have slopes of the other sign.", "notes": ["By the search it can also take the charge +1, at which it wasn't strained.", "All the methods share a supercell and k-point that needn't have the host's symmetry. Where an unpaired electron has nearly equal orbitals to choose from, that can pick one or turn the dipole."], "host_crystal": {"space_group": "Pc", "a_b_c_Å": {"HSE06": [5.256, 5.046, 5.072], "DD-r²SCAN": [5.242, 5.034, 5.059], "r²SCAN": [5.265, 5.051, 5.078]}, "β_in_HSE06_degrees": 90.2, "volume_per_atom_Å3": {"HSE06": 11.21, "DD-r²SCAN": 11.13, "r²SCAN": 11.25}, "bulk_modulus_GPa": {"HSE06": 215, "DD-r²SCAN": 227, "r²SCAN": 214}, "elastic_constants_in_HSE06_GPa": {"C11": 370, "C12": 141, "C13": 105, "C22": 415, "C23": 132, "C25": 3, "C33": 406, "C35": 3, "C44": 95, "C46": -2, "C55": 88, "C66": 130}, "band_gap_eV": {"HSE06": 5.63, "DD-r²SCAN": 6.36, "r²SCAN": 4.47}, "gap_under_pressure_meV_per_GPa": {"HSE06": 10.9, "DD-r²SCAN": 13.5, "r²SCAN": 13.0}, "dipole_to_add_per_unit_charge_for_the_conduction_band_in_HSE06_eV": [-0.3, 3.6, 4.3, 0.0, 0.6, 0.0]}, "states": [{"charge": 0, "net_spin_μB": 2, "structure_in_HSE06": {"point_group_within_0.04_Å": "1", "in_words": "One Cr has 6 O at 1.79 to 2.14 Å, and lies 0.25 Å from a site of Hf, which in the perfect crystal has 7 neighbours at a mean 2.15 Å. The largest moments, in μB, are 1.98 on Cr.", "nearest_atoms_Å": ["Cr 0.00 0.00 0.00", "O -0.98 -1.29 -0.75", "O 0.36 -0.86 1.62", "O 1.54 -0.89 -0.79", "O 0.71 1.33 -1.27", "O -1.49 1.07 1.03", "O 1.09 1.43 1.16"]}, "Bader_charges_and_volumes_in_HSE06": "Cr +2.15 e and 7.2 Å³; the perfect host's Hf +2.78 e and 9.7 Å³; the perfect host's O -1.38 e and 11.9 Å³; the perfect host's Zr +2.74 e and 9.8 Å³", "elastic_dipole_eV": {"HSE06": [0.2, -6.7, -5.1, -2.2, 3.3, -2.7], "DD-r²SCAN": [-0.5, -6.9, -5.4, -2.2, 3.2, -2.8], "r²SCAN": [-0.1, -6.0, -5.0, -2.0, 3.0, -2.7]}, "relaxation_volume_Å3": {"HSE06": -2.7, "DD-r²SCAN": -2.9, "r²SCAN": -2.7}, "slopes_of_the_formation_energy": {"meV_per_%_of_biaxial_strain": {"(0 0 1)": {"HSE06": 35, "DD-r²SCAN": 41, "r²SCAN": 32}}, "meV_per_%_of_strain_under_uniaxial_stress": {"[1 0 0]": {"HSE06": -30, "DD-r²SCAN": -26, "r²SCAN": -26}}}}, {"charge": -1, "net_spin_μB": 3, "structure_in_HSE06": {"point_group_within_0.04_Å": "1", "in_words": "One Cr has 6 O at 1.93 to 2.23 Å, and lies 0.29 Å from a site of Hf, which in the perfect crystal has 7 neighbours at a mean 2.15 Å. The largest moments, in μB, are 2.80 on Cr.", "nearest_atoms_Å": ["Cr 0.00 0.00 0.00", "O 0.34 -0.93 1.66", "O 1.54 -0.91 -0.88", "O -1.05 -1.51 -0.88", "O 1.07 1.38 1.05", "O -1.52 1.04 0.99", "O 0.86 1.46 -1.46"]}, "Bader_charges_and_volumes_in_HSE06": "Cr +1.93 e and 8.2 Å³", "elastic_dipole_eV": {"HSE06": [-1.7, -1.6, -0.4, -3.2, 1.9, -1.9], "DD-r²SCAN": [-2.1, -1.7, -0.5, -3.2, 1.8, -1.7], "r²SCAN": [-1.8, -1.5, -0.3, -3.0, 1.8, -1.8]}, "relaxation_volume_Å3": {"HSE06": -0.9, "DD-r²SCAN": -1.0, "r²SCAN": -0.9}, "relaxation_volume_with_the_Fermi_level_at_the_conduction_band_Å3": {"HSE06": -2.7, "DD-r²SCAN": -3.2, "r²SCAN": -3.0}, "slopes_of_the_formation_energy": {"meV_per_%_of_biaxial_strain": {"(0 0 1)": {"HSE06": 31, "DD-r²SCAN": 35, "r²SCAN": 31}}, "meV_per_%_of_strain_under_uniaxial_stress": {"[1 0 0]": {"HSE06": 11, "DD-r²SCAN": 15, "r²SCAN": 13}}}}, {"charge": -2, "net_spin_μB": 4, "structure_in_HSE06": {"point_group_within_0.04_Å": "1", "in_words": "One Cr has 5 O at 2.04 to 2.28 Å, and lies 0.19 Å from a site of Hf, which in the perfect crystal has 7 neighbours at a mean 2.15 Å. The host's other largest moves are O by 0.37 Å. The largest moments, in μB, are 3.62 on Cr.", "nearest_atoms_Å": ["Cr 0.00 0.00 0.00", "O -0.98 1.57 -0.86", "O 1.67 0.90 -0.86", "O -1.49 -1.08 1.09", "O 1.18 -1.46 1.13", "O 0.48 0.88 2.05"]}, "Bader_charges_and_volumes_in_HSE06": "Cr +1.53 e and 10.1 Å³", "elastic_dipole_eV": {"HSE06": [0.2, 5.3, 7.9, 2.7, 1.4, -0.3], "DD-r²SCAN": [0.5, 5.5, 8.1, 2.7, 1.4, -0.4], "r²SCAN": [-0.4, 4.3, 7.4, 2.8, 1.4, -0.4]}, "relaxation_volume_Å3": {"HSE06": 3.1, "DD-r²SCAN": 3.2, "r²SCAN": 2.7}, "relaxation_volume_with_the_Fermi_level_at_the_conduction_band_Å3": {"HSE06": -0.4, "DD-r²SCAN": -1.1, "r²SCAN": -1.4}, "slopes_of_the_formation_energy": {"meV_per_%_of_biaxial_strain": {"(0 0 1)": {"HSE06": -8, "DD-r²SCAN": -11, "r²SCAN": 5}}, "meV_per_%_of_strain_under_uniaxial_stress": {"[1 0 0]": {"HSE06": 27, "DD-r²SCAN": 26, "r²SCAN": 29}}}}], "levels": [{"transition": "(0/-1)", "above_the_valence_band_eV": {"HSE06": 1.66, "DD-r²SCAN": 1.82, "r²SCAN": 1.32}, "growth_of_its_distance_from_the_valence_band_meV_per_GPa": {"HSE06": 11, "DD-r²SCAN": 12, "r²SCAN": 11}, "growth_of_its_distance_from_the_conduction_band_meV_per_GPa": {"HSE06": 0, "DD-r²SCAN": 2, "r²SCAN": 2}}, {"transition": "(-1/-2)", "above_the_valence_band_eV": {"HSE06": 4.22, "DD-r²SCAN": 4.68, "r²SCAN": 3.75}, "growth_of_its_distance_from_the_valence_band_meV_per_GPa": {"HSE06": 25, "DD-r²SCAN": 27, "r²SCAN": 23}, "growth_of_its_distance_from_the_conduction_band_meV_per_GPa": {"HSE06": -15, "DD-r²SCAN": -13, "r²SCAN": -10}}], "agreement_of_the_methods": "Each of the defect's volumes and slopes has 3 methods. Of the 14 that aren't close to zero, they differ on the sign of 1 (the biaxial slope for the charge -2 on (0 0 1)), and their range is a median 15% of the largest size. They agree on the order of the charges' volumes.", "series_in_HSE06": {"hydrostatic_pressure": {"volume_change_%": [-1.5, 0.0, 1.5], "pressure_GPa": [3.38, 0.0, -3.06], "band_gap_eV": [5.668, 5.627, 5.598], "charge_0": {"change_in_formation_energy_meV": [-64, 0, 45], "mean_distance_from_Cr_to_its_4_nearest_O_Å": [1.898, 1.895, 1.893]}, "charge_-1": {"change_in_formation_energy_meV": [-24, 0, 14], "mean_distance_from_Cr_to_its_5_nearest_O_Å": [2.006, 2.017, 2.028]}, "charge_-2": {"change_in_formation_energy_meV": [64, 0, -62], "mean_distance_from_Cr_to_its_5_nearest_O_Å": [2.137, 2.147, 2.157]}, "(0/-1)_above_the_valence_band_eV": [1.703, 1.663, 1.633], "(-1/-2)_above_the_valence_band_eV": [4.306, 4.219, 4.142]}, "biaxial_strain_on_(0 0 1)": {"strain_%": [-2.0, -1.0, 0.0, 1.0, 2.0], "stress_GPa": [-10.21, -4.89, 0.0, 4.36, 8.01], "volume_change_per_unit_strain": 1.42, "band_gap_eV": [5.648, 5.638, 5.627, 5.625, 5.643], "rise_of_the_valence_top_beyond_its_mean_slope_meV": [0, -1, 0, -4, -19], "charge_0": {"change_in_formation_energy_meV": [-139, -52, 0, 17, -6], "mean_distance_from_Cr_to_its_4_nearest_O_Å": [1.907, 1.9, 1.895, 1.89, 1.883]}, "charge_-1": {"change_in_formation_energy_meV": [-117, -44, 0, 19, 16], "mean_distance_from_Cr_to_its_5_nearest_O_Å": [1.993, 2.005, 2.017, 2.029, 2.039]}, "charge_-2": {"change_in_formation_energy_meV": [-37, -1, 0, -15, -31], "mean_distance_from_Cr_to_its_5_nearest_O_Å": [2.128, 2.137, 2.147, 2.156, 2.166]}, "(0/-1)_above_the_valence_band_eV": [1.685, 1.672, 1.663, 1.665, 1.685], "(-1/-2)_above_the_valence_band_eV": [4.298, 4.262, 4.219, 4.184, 4.172]}, "uniaxial_stress_along_[1 0 0]": {"strain_%": [-1.0, 0.0, 1.0], "stress_GPa": [-3.24, 0.0, 2.98], "volume_change_per_unit_strain": 0.55, "band_gap_eV": [5.607, 5.627, 5.648], "charge_0": {"change_in_formation_energy_meV": [22, 0, -38], "mean_distance_from_Cr_to_its_4_nearest_O_Å": [1.898, 1.895, 1.892]}, "charge_-1": {"change_in_formation_energy_meV": [-18, 0, 5], "mean_distance_from_Cr_to_its_5_nearest_O_Å": [2.013, 2.017, 2.021]}, "charge_-2": {"change_in_formation_energy_meV": [-30, 0, 23], "mean_distance_from_Cr_to_its_5_nearest_O_Å": [2.145, 2.147, 2.148]}, "(0/-1)_above_the_valence_band_eV": [1.622, 1.663, 1.705], "(-1/-2)_above_the_valence_band_eV": [4.207, 4.219, 4.237]}}, "run_times": ["HSE06 relaxation and search for lower states of the perfect supercell, in the DFT code (144 atoms): 38 s on one H100.", "HSE06 relaxation and search for lower states, in the DFT code, 3 runs (144 atoms): 35 to 46 s each on one H200.", "HSE06 relaxations and searches for lower states under strain of the perfect supercell, in the DFT code, 2 runs (144 atoms): 71 to 140 s each on one H200.", "HSE06 relaxations and searches for lower states under strain of the perfect supercell, in the DFT code (144 atoms): 72 s on one H100.", "HSE06 relaxations and searches for lower states under strain, in the DFT code, 3 runs (144 atoms): 222 to 310 s each on one H200.", "DD-r²SCAN relaxation and search for lower states of the perfect supercell, in the DFT code (144 atoms): 51 s on one H100.", "DD-r²SCAN relaxation and search for lower states, in the DFT code, 3 runs (144 atoms): 50 to 61 s each on one H200.", "r²SCAN relaxation and search for lower states of the perfect supercell, in the DFT code (144 atoms): 185 s on 8 vCPUs (AMD EPYC).", "r²SCAN relaxation and search for lower states, in the DFT code, 3 runs (144 atoms): 263 to 744 s each on 8 vCPUs (AMD EPYC, Intel Xeon)."]}